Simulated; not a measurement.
{"material": "Fm-3m LaAs(100) on P4₂/mnm MgF₂(100)", "family": "junctions of semiconductors and insulators", "design": {"substrate": "MgF2", "film": "LaAs", "fit": 1}, "method": "Our DFT code. r²SCAN+rVV10 with PAW at 480 eV and a dipole correction, on two stoichiometric slabs that meet at one interface, in vacuum. A metal's slab is about 12 Å thick, and another's about 18 to 22 Å, or less in the densest crystals. The learned potential PET-MAD, with D3, thins the strained film, relaxes each slab's far face, and searches the placings of a few stored endings. It moves a magnetic metal, and some other magnets, only as a whole, and those thin as a usual metal does. For up to three pairs of endings, DFT then relaxes up to 6 Å on each side of the interface, with the rest of the film rigid, and the same atoms of each slab alone. The values are those of the pair with the highest work of separation less the cost of its two cuts, which is the potential's less what the bare slabs gain in DFT. Band edges are the unstrained bulk crystals' in HSE06, plus spin–orbit shifts from r²SCAN in VASP where an element is as heavy as Cu (in a magnet, only with Se, Br, Te or I). They are lined up by the atoms' potentials in each slab's middle, and followed to the interface along any field there. Where a metal's carriers enter r²SCAN's own bands, they are read just behind the relaxed atoms. The crystals were relaxed once beforehand in VASP's r²SCAN+rVV10, and PET-MAD ranked their faces.", "check_against_measurements": {"summary": "The valence offsets were compared with published measurements on 103 pairs, whatever face was measured, and the conduction offsets on 40, many of them derived from measured gaps. They were 0.91 and 0.93 eV off (root mean square). Half of the valence offsets were within 0.38 eV, but 19 missed by over 1 eV, and the worst by 3.9 eV. Sorted afterwards, those with a face that is said to be made neutral by a partly filled plane, or with a warning of a field, did no better than predicting no change, and those with a gap of over 6 eV were about 1.2 eV off. The work and the dipole are unchecked. About a fifth of the library was added after this comparison: most of its magnets, ordered alloys and semimetals, every crystal of over 24 atoms, and those with Pr, Nd or a noble gas.", "properties": {"valence offset": {"bar": "missed, with a mean error in a change of 0.92 eV, against a bar of 0.35 and 1.76 for predicting no change", "least_change_taken_as_resolved": "0.95 eV"}, "conduction offset": {"bar": "missed, with a mean error in a change of 0.70 eV, against a bar of 0.35 and 1.42 for predicting no change", "least_change_taken_as_resolved": "0.95 eV"}}}, "known_limit": "Our DFT code often warns that a k-mesh, which is shifted off Γ, lacks the crystal's symmetry. For 107 bulk crystals with that warning, the HSE06 gaps were within 0.1 eV of VASP's. Its effect on the slabs is untested.", "no_result": "LaAs has no gap in HSE06 with spin–orbit coupling.", "run_times": ["structure search with the learned potential PET-MAD and D3 (144 atoms): 178 s on 16 vCPUs (Intel Xeon).", "r²SCAN+rVV10 potentials and edges of a bulk crystal in our DFT code, 2 runs (2 to 6 atoms): 3 to 5 s each on 16 vCPUs (AMD EPYC).", "HSE06 band edges of a bulk crystal in our DFT code, 2 runs (2 to 6 atoms): 5 s each on 16 vCPUs (AMD EPYC, Intel Xeon)."]}